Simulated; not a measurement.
{"formula": "Ca5As3F", "space_group": "I4/mcm", "property": "effective masses", "method": {"name": "r²SCAN without spin–orbit coupling or phonons, as the bare bands' conductivity masses, averaged over each edge's carriers at 300 K", "program": "The DFT code and BoltzTraP2 26.3.1", "known_error": "In our tests against HSE06 with spin–orbit coupling, r²SCAN's mean masses were 8% off for the electrons of 12 semiconductors and 13% off for the holes of nine, which were mostly too light."}, "notes": ["A carrier's mass is the harmonic mean over directions.", "The distance to the next band is the least at one k-point, among the states within 0.1 eV of the edge.", "Spin–orbit coupling splits a degenerate valence top, and can make the holes' density-of-states mass lighter.", "Coordinates of k are in the reciprocal axes of the conventional cell.", "The remaining notes are on the crystal's structure and ground state.", "The gap in r²SCAN is typically 20 to 30% too narrow, by our tests."], "caution": "Some of these results are doubtful; see the notes after them.", "structure": {"cell": {"a": 8.008, "c": 13.416}, "sites": [["Ca", "4c", 0, 0, 0], ["Ca", "16l", 0.1514, 0.6514, 0.137], ["As", "4a", 0, 0, 0.25], ["As", "8h", 0.3437, 0.8437, 0], ["F", "4b", 0, 0.5, 0.25]], "relaxed_in": "r²SCAN", "starting_structure": "a guess, made by putting other elements into another crystal's structure, and relaxing or resizing it with learned potentials"}, "values": {"electron_mass_mₑ": 0.65, "electron_masses_by_direction_mₑ": {"in the ab plane": 0.61, "along c": 0.75}, "electron_density_of_states_mass_mₑ": 1.3, "effective_density_of_conduction_states_at_300_K_per_cm3": 3.7e+19, "conduction_bottom_at": "zone-boundary point k = (0.5, 0.5, 0)", "distance_to_the_next_conduction_band_eV": 0.16, "hole_mass_mₑ": 0.5, "hole_masses_by_direction_mₑ": {"in the ab plane": 0.37, "along c": 1.8}, "hole_density_of_states_mass_mₑ": 0.95, "effective_density_of_valence_states_at_300_K_per_cm3": 2.3e+19, "valence_top_at": "Γ", "distance_to_the_next_valence_band_eV": 0.0}, "ground_state": {"method": "r²SCAN", "program": "dft", "energy_above_hull_meV_per_atom": 0, "magnetic_order": "none"}, "notes_on_the_results": {"notes": ["Two bands meet at the valence top.", "HSE06 puts the conduction bottom at Γ, so the electrons' masses may differ from these."]}, "run_times": {"this_property": ["r²SCAN single point with band energies (18 atoms, 3×3×3 k-mesh, bands at 18 k-points): 21 s on 4 vCPUs (AMD EPYC).", "r²SCAN single point with band energies, 5 runs (18 atoms, 3×3×3 k-mesh): from 22 s (bands at 245 k-points) to 32 s (bands at 320 k-points) on 16 vCPUs (AMD EPYC), summing to 2.2 min.", "BoltzTraP2, band interpolation and Boltzmann transport (18 atoms, 4 bands, 598 irreducible k-points): 9 s on 4 vCPUs (AMD EPYC).", "Together these used 38 vCPU-minutes."]}}